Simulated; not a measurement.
{"material": "Fm-3m TbTe(100) on Fm-3m AgCl(100)", "family": "metals on semiconductors and insulators", "design": {"substrate": "AgCl", "film": "TbTe", "fit": 1}, "method": "One abrupt interface between two stoichiometric slabs in vacuum, at 0 K, with the film strained to the substrate. Indices are on the axes of each space group's standard setting. Each crystal was relaxed beforehand in r²SCAN+rVV10 in VASP. The learned potential PET-MAD ranked its faces and endings, and with D3 chose the arrangement, and but for magnetic metals and some other magnets set the film's thinning and inner displacements and each slab's far face, which DFT holds as they are. r²SCAN+rVV10 in our DFT code (PAW, 480 eV, dipole correction) relaxed up to 6 Å on each side of the interface, and the same atoms of each slab alone, for up to three pairs of endings. The values are those of the pair with the highest work of separation less the cost of its two cuts, which is the potential's less what the bare slabs gain in DFT. Band edges are those of the unstrained bulk crystals in HSE06, plus any spin–orbit shift from r²SCAN in VASP, lined up by the atoms' potentials in each slab's middle, and followed to the interface along any field there.", "check_against_measurements": {"summary": "The barriers were compared with published measurements on 249 pairs, whatever face was measured and with a pair's two barriers related by its measured gap, and were 0.45 eV off for electrons and 0.53 for holes (root mean square), with the largest misses on wide gaps. Their differences between two substrates under one metal beat predicting none, though for electrons only narrowly without the gaps of over 5 eV, but those between two metals on one substrate didn't: they were 0.44 eV off against 0.38, though 70% of those measured at 0.2 eV or more had the right sign. The works were compared with those of 62 pairs, mostly from liquid drops on ceramics or glass and then raised by 28% (the median by which the solid metals' calculated surface energies exceed their liquids' measured surface tensions), and were 0.76 J/m² too high on average, most of all on nitrides, SiC and diamond, and their differences were worse than predicting none (1.04 against 0.54 J/m²). The dipole is unchecked. Where two metals' barriers were calculated to differ by 0.65 eV or more, the measured difference was typically a third of that, so a ranking of metals is the calculation's, and may not hold in real contacts. The 25 electron barriers that were calculated at 0.6 eV or less, with 1.5 eV or more for holes, were 0.5 eV too low on average. About a fifth of the library was added after this comparison: most of its magnets, ordered alloys and semimetals, every crystal of over 24 atoms, and those with Pr, Nd or a noble gas. Eleven electron barriers with those metals, seven of them Cr's, were then 0.77 eV off, or 0.43 without Cr on BN, which was 2.2 eV too low. Three more were stopped unfinished.", "properties": {"electron barrier": {"bar": "missed, with an error in a change of substrate of 0.63 eV, against a bar of 0.40 and 1.31 for predicting no change", "least_change_taken_as_resolved": "0.65 eV"}, "hole barrier": {"bar": "missed, with an error in a change of substrate of 0.80 eV, against a bar of 0.40 and 1.71 for predicting no change", "least_change_taken_as_resolved": "0.8 eV"}}, "failed": {"a barrier's change between two metals on one substrate": "an error of 0.44 eV, against a bar of 0.40 and 0.38 for predicting no change", "work of separation": "an error in a change of 1.04 J/m², against a bar of 0.45 and 0.54 for predicting no change"}}, "known_limit": "Against measurements of liquid metals on crystals with a gap, this method's works of separation did worse than predicting no change. They are those of ideal, clean faces, and can be many times the measured ones, above all on diamond, SiC and nitrides. Where our DFT code holds a lanthanide's 4f shell in the core, it uses pslibrary's PAW files with an added f projector. That projector was set by agreement with VASP, so a repeat in VASP isn't wholly independent. Our DFT code often warns that a k-mesh, which is shifted off Γ, lacks the crystal's symmetry. For 107 bulk crystals with that warning, the HSE06 gaps were within 0.1 eV of VASP's. Its effect on the slabs is untested.", "warnings": ["The 4f electrons of Tb are held in the core, as for a trivalent atom, by pslibrary's PAW files with an added f projector that was set by agreement with VASP.", "Nothing tests how far the two crystals would react in time, or whether this interface could be grown. Other faces, endings or oxygen contents can give very different values."], "caution": "Some of these results are doubtful; see the notes after them.", "substrate": {"formula": "AgCl", "space_group": "Fm-3m", "lattice_lengths_A": [5.502, 5.502, 5.502], "face": "(100)", "cells_in_the_ending": 1, "outer_planes_before_relaxing": "AgCl, AgCl at 2.8 Å", "on_the_relaxed_bare_face": "each element's outermost atom lies at a depth of 0.0 Å for Cl and 0.4 Å for Ag", "hse06_gap_eV": 2.36, "r2scan_rvv10_gap_without_spin_orbit_coupling_eV": 1.42, "spin_orbit_coupling_included": true, "bare_ionisation_energy_eV": 6.34, "bare_electron_affinity_eV": 3.98}, "film": {"formula": "TbTe", "space_group": "Fm-3m", "lattice_lengths_A": [6.145, 6.145, 6.145], "face": "(100)", "cells_in_the_ending": 1, "outer_planes_before_relaxing": "TbTe, TbTe at 3.1 Å", "on_the_relaxed_bare_face": "each element's outermost atom lies at a depth of 0.0 Å for Te and 0.7 Å for Tb", "note": "The lattice lengths are the unstrained crystal's, and the bare levels the strained film's.", "bare_work_function_eV": 3.34}, "fit": "4 cells of TbTe(100) on 5 of AgCl(100), with [01-1] along [01-3], in 75.7 Å² and 112 atoms; the film is strained by +0.1% and +0.1% in the plane and +0.2% along its normal", "values": {"electron_barrier_eV": 0.65, "hole_barrier_eV": 1.71, "work_of_separation_J_per_m2": 1.06, "shortest_distance_across_A": 2.63, "interface_dipole_eV": -1.3}, "standard_errors": {}, "definitions": {"electron_barrier_eV": "The substrate's conduction edge less the Fermi level.", "hole_barrier_eV": "The Fermi level less the substrate's valence edge.", "work_of_separation_J_per_m2": "The energy to part the interface into two relaxed slabs, with the film still strained.", "shortest_distance_across_A": "The shortest distance between an atom of the substrate and one of the film.", "interface_dipole_eV": "How far joining raises the film's levels against the substrate's, from where a common vacuum level puts them."}, "search": ["the learned potential PET-MAD, with D3's dispersion, relaxed 32 placings, and has a work of separation of 1.01 J/m² for this one", "AgCl ends, before relaxing and in one cell of its face, in AgCl, AgCl at 2.8 Å", "TbTe ends, before relaxing and in one cell of its face, in TbTe, TbTe at 3.1 Å", "the potential has no spin, and was given Y in place of Tb"], "other_endings": [], "bonding": "shortest distance across 2.63 Å (Tb–Cl, the film's atom first); contacts within 1.17 times their covalent radii and 0.7 Å of both atoms' shortest: Tb–Cl 5.3 per nm² at 2.63–2.69 Å", "structure": {"cell_A": [[3.891, 7.781, 0.0], [-7.781, 3.891, 0.0], [0.0, 0.0, 46.08]], "symbols": "Ag Cl Ag Cl Ag Cl Ag Cl Ag Cl Ag Cl Ag Cl Ag Cl Ag Cl Ag Cl Ag Cl Ag Cl Ag Cl Ag Cl Ag Cl Ag Cl Ag Cl Ag Cl Ag Cl Ag Cl Ag Cl Ag Cl Ag Cl Ag Cl Ag Cl Ag Cl Ag Cl Ag Cl Ag Cl Ag Cl Ag Cl Ag Cl Ag Cl Ag Cl Ag Cl Ag Cl Ag Cl Ag Cl Ag Cl Ag Cl Tb Te Tb Te Tb Te Tb Te Tb Te Tb Te Tb Te Tb Te Tb Te Tb Te Tb Te Tb Te Tb Te Tb Te Tb Te Tb Te", "substrate_atoms": 80, "positions_from_the_learned_potential_A": [[-1.94, 5.86, 6.86], [-3.88, 3.92, 6.66], [-3.87, 3.91, 9.43], [-1.92, 5.86, 9.56], [-1.95, 5.84, 12.28], [-3.89, 3.89, 12.28], [-3.89, 3.89, 15.03], [-1.95, 5.84, 15.03], [-1.95, 5.84, 17.78], [-3.89, 3.89, 17.78], [-3.89, 3.89, 20.54], [-1.95, 5.84, 20.54], [-2.54, 5.48, 24.08], [-3.42, 3.08, 23.22], [-4.5, 4.3, 25.66], [-1.05, 6.67, 27.35], [-1.94, 9.75, 6.86], [-3.88, 7.81, 6.66], [-3.87, 7.8, 9.43], [-1.92, 9.75, 9.56], [-1.95, 9.73, 12.28], [-3.89, 7.78, 12.28], [-3.89, 7.78, 15.03], [-1.95, 9.73, 15.03], [-1.95, 9.73, 17.78], [-3.89, 7.78, 17.78], [-3.89, 7.78, 20.54], [-1.95, 9.73, 20.54], [-1.96, 9.65, 23.4], [-4.41, 8.49, 23.26], [-3.88, 6.94, 25.96], [-2.09, 9.98, 26.08], [-5.83, 5.86, 6.86], [0.01, 0.03, 6.66], [-7.76, 3.91, 9.43], [-5.81, 5.86, 9.56], [-5.84, 5.84, 12.28], [0.0, 0.0, 12.28], [0.0, 0.0, 15.03], [-5.84, 5.84, 15.03], [-5.84, 5.84, 17.78], [0.0, 0.0, 17.78], [0.0, 0.0, 20.54], [-5.84, 5.84, 20.54], [-5.39, 6.13, 23.78], [-7.08, 4.32, 23.15], [3.41, 7.27, 25.66], [-7.01, 5.3, 27.41], [1.95, 5.86, 6.86], [0.01, 3.92, 6.66], [0.02, 3.91, 9.43], [1.97, 5.86, 9.56], [1.95, 5.84, 12.28], [0.0, 3.89, 12.28], [0.0, 3.89, 15.03], [1.95, 5.84, 15.03], [1.95, 5.84, 17.78], [0.0, 3.89, 17.78], [0.0, 3.89, 20.54], [1.95, 5.84, 20.54], [1.56, 6.32, 23.84], [-0.06, 3.87, 24.22], [-0.2, 3.95, 26.71], [-5.21, 8.69, 27.38], [-1.94, 1.97, 6.86], [0.01, 7.81, 6.66], [0.02, 7.8, 9.43], [-1.92, 1.97, 9.56], [-1.95, 1.95, 12.28], [0.0, 7.78, 12.28], [0.0, 7.78, 15.03], [-1.95, 1.95, 15.03], [-1.95, 1.95, 17.78], [0.0, 7.78, 17.78], [0.0, 7.78, 20.54], [-1.95, 1.95, 20.54], [-1.67, 1.37, 23.98], [-0.82, 7.24, 23.3], [0.79, 7.95, 25.96], [-2.72, 2.94, 27.39], [-2.04, 9.8, 38.8], [-4.95, 8.83, 39.42], [-4.95, 8.83, 36.32], [-2.03, 9.81, 35.86], [-2.04, 9.75, 32.73], [-4.97, 8.84, 33.06], [-4.92, 8.8, 29.95], [-2.04, 9.82, 29.65], [-3.98, 5.91, 38.8], [-6.9, 4.94, 39.42], [-6.9, 4.94, 36.32], [-3.98, 5.92, 35.86], [-3.98, 5.93, 32.74], [-6.88, 4.9, 33.06], [-6.9, 4.94, 29.93], [-3.98, 5.87, 29.7], [1.85, 7.86, 38.8], [-1.06, 6.88, 39.42], [-1.06, 6.89, 36.32], [1.86, 7.86, 35.86], [1.85, 7.88, 32.76], [-1.05, 6.85, 33.06], [-1.09, 6.92, 29.93], [1.86, 7.82, 29.72], [-0.09, 3.97, 38.8], [-3.01, 2.99, 39.42], [-3.01, 3.0, 36.32], [-0.09, 3.97, 35.86], [-0.1, 3.91, 32.83], [-3.03, 3.0, 33.06], [-3.02, 2.96, 29.93], [-0.1, 4.0, 29.84]], "relaxed_positions_A": [[-1.94, 5.86, 6.86], [-3.88, 3.92, 6.66], [-3.87, 3.91, 9.43], [-1.92, 5.86, 9.56], [-1.95, 5.84, 12.28], [-3.89, 3.89, 12.28], [-3.89, 3.89, 15.03], [-1.95, 5.84, 15.03], [-1.95, 5.84, 17.78], [-3.89, 3.89, 17.78], [-3.89, 3.89, 20.54], [-1.95, 5.84, 20.54], [-2.51, 5.39, 23.9], [-3.56, 2.99, 23.21], [-4.59, 4.43, 25.57], [-0.97, 6.61, 26.84], [-1.94, 9.75, 6.86], [-3.88, 7.81, 6.66], [-3.87, 7.8, 9.43], [-1.92, 9.75, 9.56], [-1.95, 9.73, 12.28], [-3.89, 7.78, 12.28], [-3.89, 7.78, 15.03], [-1.95, 9.73, 15.03], [-1.95, 9.73, 17.78], [-3.89, 7.78, 17.78], [-3.89, 7.78, 20.54], [-1.95, 9.73, 20.54], [-2.01, 9.58, 23.18], [-4.39, 8.55, 23.27], [-3.8, 7.04, 25.63], [-2.05, 9.88, 25.8], [-5.83, 5.86, 6.86], [0.01, 0.03, 6.66], [-7.76, 3.91, 9.43], [-5.81, 5.86, 9.56], [-5.84, 5.84, 12.28], [0.0, 0.0, 12.28], [0.0, 0.0, 15.03], [-5.84, 5.84, 15.03], [-5.84, 5.84, 17.78], [0.0, 0.0, 17.78], [0.0, 0.0, 20.54], [-5.84, 5.84, 20.54], [-5.26, 6.01, 23.42], [-7.25, 4.23, 23.25], [3.23, 7.18, 25.48], [-7.19, 5.28, 26.8], [1.95, 5.86, 6.86], [0.01, 3.92, 6.66], [0.02, 3.91, 9.43], [1.97, 5.86, 9.56], [1.95, 5.84, 12.28], [0.0, 3.89, 12.28], [0.0, 3.89, 15.03], [1.95, 5.84, 15.03], [1.95, 5.84, 17.78], [0.0, 3.89, 17.78], [0.0, 3.89, 20.54], [1.95, 5.84, 20.54], [1.6, 6.35, 23.27], [-0.07, 3.83, 23.47], [-0.33, 4.11, 25.96], [-5.38, 8.86, 26.78], [-1.94, 1.97, 6.86], [0.01, 7.81, 6.66], [0.02, 7.8, 9.43], [-1.92, 1.97, 9.56], [-1.95, 1.95, 12.28], [0.0, 7.78, 12.28], [0.0, 7.78, 15.03], [-1.95, 1.95, 15.03], [-1.95, 1.95, 17.78], [0.0, 7.78, 17.78], [0.0, 7.78, 20.54], [-1.95, 1.95, 20.54], [-1.66, 1.43, 23.32], [-0.68, 7.27, 23.4], [0.49, 8.44, 25.48], [-2.67, 2.83, 26.81], [-2.1, 9.77, 38.27], [-5.01, 8.8, 38.9], [-5.01, 8.8, 35.79], [-2.09, 9.78, 35.33], [-2.09, 9.74, 32.27], [-5.02, 8.8, 32.54], [-4.99, 8.78, 29.44], [-2.1, 9.78, 29.19], [-4.04, 5.88, 38.27], [-6.96, 4.91, 38.9], [-6.96, 4.91, 35.79], [-4.04, 5.89, 35.33], [-4.04, 5.89, 32.21], [-6.95, 4.89, 32.52], [-6.96, 4.91, 29.39], [-4.04, 5.86, 29.09], [1.79, 7.83, 38.27], [-1.12, 6.85, 38.9], [-1.12, 6.85, 35.79], [1.8, 7.83, 35.33], [1.78, 7.84, 32.27], [-1.12, 6.84, 32.56], [-1.15, 6.88, 29.46], [1.79, 7.81, 29.22], [-0.15, 3.94, 38.27], [-3.07, 2.96, 38.9], [-3.07, 2.96, 35.79], [-0.15, 3.94, 35.33], [-0.15, 3.92, 32.33], [-3.08, 2.97, 32.55], [-3.08, 2.94, 29.45], [-0.15, 3.95, 29.33]], "largest_force_eV_per_A": 0.052}, "notes_on_the_results": {"warnings": ["The joined cell has rearranged, moving an atom of Cl in AgCl by 1.7 Å, and another search could end elsewhere."]}, "run_times": ["structure search with the learned potential PET-MAD and D3 (112 atoms): 173 s on 16 vCPUs (Intel Xeon).", "r²SCAN+rVV10 potentials and edges of a bulk crystal in our DFT code (2 atoms): 7 s on 16 vCPUs (Intel Xeon).", "HSE06 band edges of a bulk crystal in our DFT code (2 atoms): 9 s on 16 vCPUs (Intel Xeon).", "r²SCAN+rVV10 relaxation of a slab in our DFT code, 3 runs (32 to 112 atoms): 41 to 1,174 s each on 16 vCPUs (Intel Xeon).", "r²SCAN+rVV10 single point of a slab in our DFT code, 3 runs (32 to 112 atoms): 26 to 326 s each on 16 vCPUs (Intel Xeon)."]}